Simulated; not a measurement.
{"series": "Selective deposition: RuO₄ [ruthenium tetroxide] on a layer of pyrrole on each surface", "what_changes": "the surface", "about": "These values are gathered from the members' own records, and the series may have further members that aren't given here. A pair of members is compared in the methods that have both. The methods disagree on it if two put it in opposite orders, each by more than any stated margin, and it's otherwise too close to tell if one is within that margin. Signs are counted likewise. A percentage is null where the mean size is within the margin. Agreement between methods doesn't show that they're right.", "quantities": [{"quantity": "the whole precursor's adsorption energy on the full layer, in eV", "methods_and_checks": ["Plane-wave PAW DFT on slabs in the DFT code. Learned potentials proposed the structures, r²SCAN+rVV10 converged them, and any other method is a single point on those. Energies have no zero-point terms. Each member has the fastest of its searched reactions, by transition-state theory at 250 °C and 10 Pa, so the sort can change along the series. A product can fall back until its by-product leaves, or until a further step uses it up, which is assumed to take a second. An H atom that splits off an arriving molecule on a metal is assumed not to return. The layer is one packing in a small periodic cell, on an ideal slab, and a missing molecule repeats in every cell. A real layer has a range of gaps, and boundaries and dirt, and can spread aside to make room. A co-reactant can also change it, as by hydrolysing a silane's remaining ligands. So these numbers don't say whether a real film grows. No barrier in a layer has been checked against a measurement. Forty cases on layers were searched again, from another seed and with twice the effort. In r²SCAN+rVV10, 76 bound states moved by 0.06 eV on average (5% of the binding), and three were lower by 0.2 to 0.9 eV. 126 reactions' tops moved by 0.15 eV (13% of their mean distance from the gas's level): 12 were lower by 0.2 to 1.3 eV, and 14 higher by 0.2 to 1.0. So the fastest rate at 250 °C moved over a hundredfold on 17 of 75 faces. Both searches share their potentials and their rules for sites, and can miss the same path. These are calculated steps on ideal slabs, and no forecast of whether or where a film grows, even where the methods agree. A rule that we built on such steps called 22 of 50 published cases of selective deposition rightly (44%), where always saying “no selectivity” gets 25."], "members": [{"member": "bare Cu(111)", "r²SCAN+rVV10": -3.3, "rev-vdW-DF2": -2.3, "optB88-vdW": -2.51}, {"member": "bare TiN(100)", "r²SCAN+rVV10": -5.48, "rev-vdW-DF2": -4.41, "optB88-vdW": -4.89}], "agreement": {"margin": 0.1, "all methods": {"on_each_member's_sign": {"agree": 2, "disagree": 0}, "on_each_pair's_order": {"agree": 1, "disagree": 0}}, "rev-vdW-DF2 against r²SCAN+rVV10": {"on_each_member's_sign": {"agree": 2, "disagree": 0}, "on_each_pair's_order": {"agree": 1, "disagree": 0}, "mean_difference": 1.04, "mean_absolute_difference_as_percent_of_the_mean_size": 23.6, "mean_absolute_difference_in_changes_between_members_as_percent_of_their_mean_size": 3.2}, "optB88-vdW against r²SCAN+rVV10": {"on_each_member's_sign": {"agree": 2, "disagree": 0}, "on_each_pair's_order": {"agree": 1, "disagree": 0}, "mean_difference": 0.69, "mean_absolute_difference_as_percent_of_the_mean_size": 15.7, "mean_absolute_difference_in_changes_between_members_as_percent_of_their_mean_size": 9.2}}}, {"quantity": "the energy of the fastest reaction's top on the layer with one molecule missing, from the reactants, in eV", "methods_and_checks": ["Plane-wave PAW DFT on slabs in the DFT code. Learned potentials proposed the structures, r²SCAN+rVV10 converged them, and any other method is a single point on those. Energies have no zero-point terms. Each member has the fastest of its searched reactions, by transition-state theory at 250 °C and 10 Pa, so the sort can change along the series. A product can fall back until its by-product leaves, or until a further step uses it up, which is assumed to take a second. An H atom that splits off an arriving molecule on a metal is assumed not to return. The layer is one packing in a small periodic cell, on an ideal slab, and a missing molecule repeats in every cell. A real layer has a range of gaps, and boundaries and dirt, and can spread aside to make room. A co-reactant can also change it, as by hydrolysing a silane's remaining ligands. So these numbers don't say whether a real film grows. No barrier in a layer has been checked against a measurement. Forty cases on layers were searched again, from another seed and with twice the effort. In r²SCAN+rVV10, 76 bound states moved by 0.06 eV on average (5% of the binding), and three were lower by 0.2 to 0.9 eV. 126 reactions' tops moved by 0.15 eV (13% of their mean distance from the gas's level): 12 were lower by 0.2 to 1.3 eV, and 14 higher by 0.2 to 1.0. So the fastest rate at 250 °C moved over a hundredfold on 17 of 75 faces. Both searches share their potentials and their rules for sites, and can miss the same path. These are calculated steps on ideal slabs, and no forecast of whether or where a film grows, even where the methods agree. A rule that we built on such steps called 22 of 50 published cases of selective deposition rightly (44%), where always saying “no selectivity” gets 25."], "members": [{"member": "bare Cu(111)", "note": "RuO₄ → RuO₃* + O*.", "r²SCAN+rVV10": -2.53, "rev-vdW-DF2": -1.51, "optB88-vdW": -1.71}, {"member": "bare TiN(100)", "note": "RuO₄ → RuO₃* + O*. Somewhere on its path inhibitors have moved across the face, with no barrier calculated for that. Somewhere on its path other bonds changed too, or an inhibitor was pushed up.", "r²SCAN+rVV10": -5.55, "rev-vdW-DF2": -4.45, "optB88-vdW": -4.85}], "agreement": {"margin": 0.1, "all methods": {"on_each_member's_sign": {"agree": 2, "disagree": 0}, "on_each_pair's_order": {"agree": 1, "disagree": 0}}, "rev-vdW-DF2 against r²SCAN+rVV10": {"on_each_member's_sign": {"agree": 2, "disagree": 0}, "on_each_pair's_order": {"agree": 1, "disagree": 0}, "mean_difference": 1.06, "mean_absolute_difference_as_percent_of_the_mean_size": 26.2, "mean_absolute_difference_in_changes_between_members_as_percent_of_their_mean_size": 2.6}, "optB88-vdW against r²SCAN+rVV10": {"on_each_member's_sign": {"agree": 2, "disagree": 0}, "on_each_pair's_order": {"agree": 1, "disagree": 0}, "mean_difference": 0.76, "mean_absolute_difference_as_percent_of_the_mean_size": 18.8, "mean_absolute_difference_in_changes_between_members_as_percent_of_their_mean_size": 4.0}}}]}